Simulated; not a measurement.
{"reaction": "TaBr5 + SiH2Cl2 → Ta(SiHCl2)Br4 + HBr", "what": "Silylation in the gas: the SiHCl2 of SiH2Cl2 takes the place of Br on Ta, and that leaves with its H.", "about": "One reaction of two uncharged molecules in the gas. The first is a precursor for atomic layer or chemical vapour deposition, a fragment of one or the product of its earlier exchanges, and the other a co-reactant, etchant, by-product or radical that it may meet. Such reactions run where doses overlap, and are only analogues of those on a surface. The reaction was listed by rule, so the same pair may react faster in another way, and its molecules may never have been made. Each is taken as a monomer, though some, such as BH3 and many of Al's, dimerise. Formulas show which atoms are joined, and no multiple bonds.", "method": {"program": "PySCF 2.15.1, in Gaussian basis sets with density fitting. Elements beyond Kr have scalar-relativistic core potentials, and lighter ones no relativity.", "search": "The learned potential OrbMol-v2 searched each molecule's shapes, conformers and spins. It sought the path from random guesses with the bonds half made, and by drawing the free molecules together, and followed each saddle down on both sides. Isomers of one complex are taken to interconvert freely.", "structures": "The lowest few forms of each molecule and the lowest path's saddles were relaxed in ωB97X-D3(BJ), in def2-TZVP with def2-SVP on C and H. So were that path's intermediates, and the reactants' complex and the deepest one where the potential binds them by over 34 kJ/mol, in one whole spin. That functional also gave the harmonic vibrations (by finite differences), the dipoles, the Mayer bond orders and the Hirshfeld charges, whose free atoms are spherical, spin-restricted Hartree–Fock ones.", "energies": "Single points on those structures in def2-TZVPD, with no counterpoise correction. ωB97M-V is the main method, and each molecule has the spin that is lowest in it. Open shells are unrestricted, and so is a singlet saddle, pair's complex or molecule with a partly filled d shell, where ωB97X-D3(BJ) finds that lower. Those states were tested for stability only in that functional, from which the others start. The d⁰ molecules of Cr, Ru and Os were tested too, unless a doubt says otherwise, but are taken as open shells only where all four functionals prefer that by 8 kJ/mol or more, since exact exchange favours it. Other singlet molecules are restricted and untested. r²SCAN has no exact exchange, and usually puts barriers too low. Spin–orbit coupling is left out, but for the levels of free O, OH and halogen atoms, which are from separate first-order PBE0 runs in our DFT code.", "CCSD(T)": "On restricted Hartree–Fock orbitals with a frozen core, in def2-TZVPP, plus MP2's change on going to def2-QZVPP. It isn't extrapolated to a complete basis. Transition metals' outer s and p shells, and the d shells of Ga to Br and In to I, are correlated in these valence bases with no counterpoise correction, which overbinds their saddles and complexes (by up to 26 kJ/mol, or 39%, in a few tests in MP2).", "thermal_terms": "Ideal gases at 1 bar, of rigid rotors with unscaled harmonic vibrations, each in one conformer. The entropy of modes under about 100 cm⁻¹ is damped by Grimme's formula. All the methods share these terms.", "rates": "Transition-state theory from the free reactants over each saddle, with Eckart's tunnelling. That is in series with their meeting, as hard spheres 5 Å across, and with the products' parting, by detailed balance with such a meeting (or for a single product, with its falling apart at kT/h). They're forward rates, in the limit of high pressure, with any complex in a steady state. An error of 10 kJ/mol changes one eightfold at 300 °C. The shared entropies' error can be tenfold too, and isn't in the spread."}, "known_errors": ["Against measurements on small molecules, ωB97M-V missed three of our five marks. Its reaction enthalpies are off by 7 kJ/mol on average (8%) in 27 cases with no transition metal, which passed, and by 20 (24%) in 14 with one, which missed. Its 16 rates of abstraction are off threefold on average, which passed. Its 12 other rates are off twentyfold, and their changes between like cases by 106%, which missed. The worst are its only two of transition metals: Ti(NMe2)4 with NH3 is ten million times too slow, for no known reason, and Fe(CO)4 with H2, which changes spin, 20,000 times too fast. Its 20 activation energies are off by 7 kJ/mol (42%), which missed. In that order CCSD(T), which lacks that Ti case, is off by 6%, 16%, elevenfold, eightfold and 21%. Four more cases have no calculated rate. Nearly all the rates are of silanes and germanes, and none is of Mo, W, Ru, Rh or Ir, nor of an exchange between centres, a silylation, an addition to an oxo or a transfer of O.", "In 47 random cases with a rate, most of them small, a separate search from other random starts gave one over ten times higher in 1 (2%), by 300,000 times, and over ten times lower in 2.", "DFT refines only the potential's lowest saddle for a stage, unless that fails. "], "molecules": {"TaBr5": {"spin": "singlet", "reacting_bonds": ["Ta–Br 2.46 Å, order 1.15"], "charges_e": ["Ta +0.48"], "dipole_D": 0.01, "symmetry_number": 6}, "SiH2Cl2": {"spin": "singlet", "reacting_bonds": ["H–Si 1.47 Å, order 0.94"], "dipole_D": 1.23, "symmetry_number": 2}, "Ta(SiHCl2)Br4": {"spin": "singlet", "reacting_bonds": ["Ta–Si 2.55 Å, order 0.86"], "charges_e": ["Ta +0.37"], "dipole_D": 0.87, "symmetry_number": 1}, "HBr": {"spin": "singlet", "reacting_bonds": ["H–Br 1.42 Å, order 0.99"], "dipole_D": 0.95, "symmetry_number": 1}}, "reaction_enthalpy_at_298_K_kJ_mol": {"ωB97M-V": 101.6, "PW6B95-D3(BJ)": 99.2, "PBE0-D3(BJ)": 100.1, "r²SCAN-D4": 115.4, "CCSD(T)": 106.4, "range": "16.2 kJ/mol, 15% of their mean size", "signs": "agree"}, "of_which_zero_point_kJ_mol": -5.7, "reaction_entropy_at_298_K_J_mol_K": -11.9, "ωB97M-V_reaction_free_energy_at_1_bar_kJ_mol": {"100 °C": 106.4, "200 °C": 108.1, "300 °C": 109.7, "400 °C": 111.2}, "paths": [{"whole_spin": "singlet", "tries": 192, "path": "The lowest found. A lower one may exist.", "stages": [{"saddle_between": "the reactants' complex and the products' complex, by descents in DFT", "imaginary_mode_cm-1": "307i", "enthalpy_over_the_free_reactants_at_298_K_kJ_mol": {"ωB97M-V": 138.8, "PW6B95-D3(BJ)": 125.9, "PBE0-D3(BJ)": 119.0, "r²SCAN-D4": 133.9, "range": "19.8 kJ/mol, 15% of their mean size", "signs": "agree"}, "of_which_zero_point_kJ_mol": -5.4, "entropy_at_298_K_J_mol_K": -163.6, "parting": ["Ta–Br 2.84 Å, order 0.48", "H–Si 2.05 Å, order 0.11"], "forming": ["Ta–Si 2.74 Å, order 0.77", "H–Br 1.52 Å, order 0.67"], "charge_on_the_first_reactants_atoms_e": 0.09, "structure_Å": "Ta 0.00 0.00 0.00; Br 0.97 2.22 0.25; Br 2.09 -1.05 -0.49; Br -0.50 -0.49 2.33; Br -2.47 1.40 0.20; Br -1.35 -1.81 -0.97; Cl 0.35 2.52 -3.20; Si -0.41 0.71 -2.62; H 0.39 -0.33 -3.29; H -1.55 1.24 -1.00; Cl -2.31 0.61 -3.41"}]}], "rates": {"°C": [100, 200, 300, 400], "log10_rate_constant_cm3_per_molecule_and_s": {"ωB97M-V": [-34.5, -30.3, -27.5, -25.6], "PW6B95-D3(BJ)": [-32.7, -28.9, -26.4, -24.6], "PBE0-D3(BJ)": [-31.7, -28.1, -25.7, -24.0], "r²SCAN-D4": [-33.8, -29.8, -27.1, -25.2], "range": [2.8, 2.2, 1.8, 1.6]}, "ωB97M-V_log10_chance_per_collision": [-24.9, -20.7, -18.0, -16.1], "ωB97M-V_limited_at_300_°C_by": "a saddle", "ωB97M-V_tunnelling_factor_at_the_highest_saddle": [1.1, 1.0, 1.0, 1.0]}, "notes_on_the_results": {"doubts": ["In the product an atom bridges the metal and a Si (Si–Cl 2.11 Å, order 0.95), which its formula doesn't show."]}, "run_times": ["search over shapes, conformers and spins, with the learned potential OrbMol-v2, 4 runs (2 to 9 atoms): 13 to 43 s each on 4 vCPUs (AMD EPYC, Intel Xeon).", "ωB97X-D3(BJ) relaxations and vibrations, and single points in four functionals, in PySCF (6 atoms): 1,615 s on 8 vCPUs (AMD EPYC).", "ωB97X-D3(BJ) relaxations and vibrations, and single points in four functionals, in PySCF, 2 runs (2 to 5 atoms): 10 to 66 s each on 4 vCPUs (AMD EPYC).", "ωB97X-D3(BJ) relaxations and vibrations, and single points in four functionals, in PySCF (9 atoms): 3,587 s on 16 vCPUs (AMD EPYC).", "search for a reaction's path, with the learned potential OrbMol-v2, 2 runs (11 atoms): 114 to 278 s each on 16 vCPUs (Intel Xeon).", "ωB97X-D3(BJ) saddle search and vibrations, and single points in four functionals, in PySCF (11 atoms): 6,257 s on 16 vCPUs (AMD EPYC).", "CCSD(T) in a triple-zeta basis, and MP2 in that and a quadruple-zeta one, in PySCF, 2 runs (6 to 9 atoms): 2,667 to 5,156 s each on 32 vCPUs (AMD EPYC, Intel Xeon).", "CCSD(T) in a triple-zeta basis, and MP2 in that and a quadruple-zeta one, in PySCF, 2 runs (2 to 5 atoms): 6 to 63 s each on 4 vCPUs (AMD EPYC)."]}